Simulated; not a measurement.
{"property": "energy of slip along a plane", "host": "CdSe", "host_structure": "wurtzite", "slip": "slip by 1/3[-1 2 -1 0] on (1 0 -1 0), between its closer planes", "series": ["The slip by 1/3[-1 2 -1 0] on (1 0 -1 0), between its closer planes in wurtzite crystals", "Slip in wurtzite CdSe"], "definition": "It's the generalised stacking-fault energy: the excess over the perfect crystal, for each unit of area, as the crystal above a plane slips on that below. Its highest value is the unstable fault energy, and isn't a dislocation's Peierls barrier. On the straight path the atoms and the cell relax only along the normal. Its second half mirrors its first. On the free path they also relax sideways, at right angles to the vector. No atom relaxes along the vector, and the plane keeps its smallest cell, so a lower route may exist. Where the plane has unlike gaps between its layers of atoms, the curve is for one of them, which the structure shows.", "method": "r²SCAN, with plane waves and PAW, in a leaning periodic cell of 24 atoms with no vacuum, and one slip plane in its 23 Å. The learned potential PET-MAD mapped 165 shifts, up to 1.5 Å to either side of the straight path. Its lowest route gave the free path's starts. The plane waves faded out smoothly about a cutoff of 450 eV, with Gaussian smearing of 0.05 eV, and energies are taken to zero width. It was relaxed on 6×4×1 k-points, and its energy is on 11×7×1 (generalised). The DFT code's search for lower electronic states ran on each final structure, and included magnetic ones. HSE06, PBEsol and LDA repeated the highest points as single points on r²SCAN's structures, at 300, 300 and 300 eV. The structures were scaled by 0.992 for PBEsol and 0.980 for LDA, which brings the pure host to that functional's own volume. HSE06 took the coarser mesh, and its energies add r²SCAN's change from that to the finer one. There is no spin–orbit coupling, and no vibration or temperature. Neighbours are listed out to 3.24 Å, or to 1.22 times the nearest one's distance if that is more.", "known_errors": "The energy of slip hasn't been checked against measurements. Cells half as long again moved six curves' tops by 0.3% on average. A search on a wider grid, with about four times the points, found no lower unbroken path for any of 20 curves drawn at random.", "geometry_r2SCAN": {"vector_in_the_printed_cells_ang": [-4.34, 0.0, 0.0], "its_length_ang": 4.34, "gap_between_the_atomic_planes_ang": 1.253}, "straight_path": {"highest_energy_mJ_per_m2": {"r2SCAN": 893, "HSE06": 844, "PBEsol": 908, "LDA": 1013}, "agreement": "The methods agree on the sign. They span 169, or 18% of their mean size.", "its_share_of_the_vector": 0.5, "steepest_slope_r2SCAN_GPa": 10.02, "curve_r2SCAN": {"share_of_the_vector": [0.062, 0.125, 0.188, 0.25, 0.312, 0.375, 0.438, 0.5], "energy_mJ_per_m2": [158, 421, 617, 739, 814, 859, 883, 893], "restoring_stress_GPa": [9.65, 8.79, 5.73, 3.51, 2.14, 1.24, 0.58, 0.0], "expansion_along_the_normal_ang": [0.13, 0.37, 0.58, 0.74, 0.85, 0.92, 0.97, 0.98], "gap_on_the_mesh_eV": [1.6, 1.46, 1.35, 1.15, 0.96, 0.84, 0.76, 0.7], "shortest_distance_across_the_plane_ang": ["Se–Cd 2.52", "Cd–Se 2.50", "Cd–Se 2.50", "Se–Cd 2.50", "Cd–Se 2.50", "Cd–Se 2.50", "Se–Cd 2.50", "Se–Cd 2.50"]}, "at_the_highest_point_r2SCAN": {"on_the_coarser_mesh_mJ_per_m2": 891, "nearest_inequivalent_atoms": [{"element": "Cd", "height_ang": -3.6, "neighbours_ang": "1 Se at 2.587, 1 Se at 2.661, 2 Se at 2.666", "bader_charge_e": 0.84}, {"element": "Se", "height_ang": -3.57, "neighbours_ang": "1 Cd at 2.593, 3 Cd at 2.662", "bader_charge_e": -0.8}, {"element": "Se", "height_ang": -1.17, "neighbours_ang": "1 Cd at 2.496, 1 Cd at 2.587, 1 Cd at 2.661", "bader_charge_e": -0.84}, {"element": "Cd", "height_ang": -1.13, "neighbours_ang": "1 Se at 2.496, 1 Se at 2.593, 1 Se at 2.661", "bader_charge_e": 0.79}, {"element": "Cd", "height_ang": 1.17, "neighbours_ang": "1 Se at 2.496, 1 Se at 2.593, 1 Se at 2.661", "bader_charge_e": 0.79}, {"element": "Se", "height_ang": 1.2, "neighbours_ang": "1 Cd at 2.496, 1 Cd at 2.588, 1 Cd at 2.661", "bader_charge_e": -0.84}], "cell_ang": [[4.34, 0.0, 0.0], [0.0, 7.078, 0.0], [-2.17, 0.0, 23.532]], "atoms_ang": ["Cd 0.000 3.535 0.629", "Se 0.000 0.874 0.657", "Cd 0.000 7.074 3.162", "Se 0.000 4.414 3.132", "Cd 2.170 3.535 4.391", "Se 2.170 0.874 4.421", "Cd 2.170 7.074 6.921", "Se 2.170 4.414 6.886", "Cd 0.000 3.535 8.161", "Se 0.000 0.874 8.191", "Cd 0.000 7.074 10.631", "Se 0.000 4.414 10.595", "Cd 0.000 3.535 12.932", "Se 0.000 0.874 12.968", "Cd 0.000 7.074 15.401", "Se 0.000 4.414 15.372", "Cd 2.170 3.535 16.641", "Se 2.170 0.874 16.676", "Cd 2.170 7.074 19.172", "Se 2.170 4.414 19.141", "Cd 0.000 3.535 20.400", "Se 0.000 0.874 20.430", "Cd 0.000 7.074 22.934", "Se 0.000 4.414 22.906"]}}, "free_path": {"highest_energy_mJ_per_m2": {"r2SCAN": 833, "HSE06": 779, "PBEsol": 848, "LDA": 954}, "agreement": "The methods agree on the sign. They span 175, or 21% of their mean size.", "its_share_of_the_vector": 0.5, "curve_r2SCAN": {"share_of_the_vector": [0.062, 0.125, 0.188, 0.25, 0.312, 0.375, 0.438, 0.5, 0.562, 0.625, 0.688, 0.75, 0.812, 0.875, 0.938], "energy_mJ_per_m2": [155, 405, 587, 698, 765, 804, 824, 833, 824, 804, 765, 698, 587, 405, 155], "restoring_stress_GPa": [9.36, 8.23, 5.23, 3.14, 1.85, 1.04, 0.47, 0.0, -0.47, -1.04, -1.85, -3.14, -5.23, -8.23, -9.36], "expansion_along_the_normal_ang": [0.12, 0.33, 0.53, 0.68, 0.78, 0.86, 0.9, 0.91, 0.9, 0.86, 0.78, 0.68, 0.53, 0.33, 0.12], "move_to_the_side_ang": [0.0, 0.0, 0.0, 0.0, 0.0, 0.0, 0.0, 0.0, 0.0, 0.0, 0.0, 0.0, 0.0, 0.0, 0.0], "gap_on_the_mesh_eV": [1.6, 1.5, 1.43, 1.26, 1.09, 0.97, 0.91, 0.85, 0.91, 0.97, 1.09, 1.26, 1.43, 1.5, 1.6], "shortest_distance_across_the_plane_ang": ["Se–Cd 2.53", "Se–Cd 2.51", "Se–Cd 2.52", "Se–Cd 2.52", "Cd–Se 2.52", "Cd–Se 2.51", "Cd–Se 2.51", "Cd–Se 2.51", "Cd–Se 2.51", "Cd–Se 2.51", "Cd–Se 2.52", "Se–Cd 2.52", "Se–Cd 2.52", "Se–Cd 2.51", "Se–Cd 2.53"]}, "at_the_highest_point_r2SCAN": {"on_the_coarser_mesh_mJ_per_m2": 830, "nearest_inequivalent_atoms": [{"element": "Cd", "height_ang": -3.56, "neighbours_ang": "1 Se at 2.597, 1 Se at 2.654, 2 Se at 2.663", "bader_charge_e": 0.84}, {"element": "Se", "height_ang": -3.54, "neighbours_ang": "1 Cd at 2.604, 1 Cd at 2.654, 2 Cd at 2.674", "bader_charge_e": -0.81}, {"element": "Se", "height_ang": -1.15, "neighbours_ang": "1 Cd at 2.512, 1 Cd at 2.524, 1 Cd at 2.597", "bader_charge_e": -0.82}, {"element": "Cd", "height_ang": -1.11, "neighbours_ang": "1 Se at 2.511, 1 Se at 2.524, 1 Se at 2.604", "bader_charge_e": 0.78}, {"element": "Cd", "height_ang": 1.15, "neighbours_ang": "1 Se at 2.512, 1 Se at 2.524, 1 Se at 2.603", "bader_charge_e": 0.78}, {"element": "Se", "height_ang": 3.58, "neighbours_ang": "1 Cd at 2.603, 1 Cd at 2.655, 2 Cd at 2.674", "bader_charge_e": -0.81}], "cell_ang": [[4.34, 0.0, 0.0], [0.0, 7.078, 0.0], [-2.17, -0.001, 23.46]], "atoms_ang": ["Cd 0.000 3.526 0.662", "Se 0.000 0.865 0.703", "Cd 0.000 7.065 3.210", "Se 0.000 4.405 3.167", "Cd 2.170 3.532 4.423", "Se 2.170 0.867 4.469", "Cd 2.170 7.042 6.968", "Se 2.170 4.398 6.923", "Cd 0.000 3.545 8.209", "Se 0.000 0.891 8.225", "Cd 0.000 7.036 10.656", "Se 0.000 4.512 10.619", "Cd 0.000 3.498 12.917", "Se 0.000 0.974 12.952", "Cd 0.000 7.084 15.361", "Se 0.000 4.429 15.347", "Cd 2.170 3.500 16.603", "Se 2.170 0.857 16.648", "Cd 2.170 7.070 19.148", "Se 2.170 4.405 19.102", "Cd 0.000 3.525 20.361", "Se 0.000 0.865 20.404", "Cd 0.000 7.064 22.909", "Se 0.000 4.403 22.869"]}}, "perfect_crystal_r2SCAN": {"space_group": "P6_3mc (186)", "unstrained_cell_to_which_the_indices_refer": {"a_ang": 4.34, "b_ang": 4.34, "c_ang": 7.078, "alpha": 90.0, "beta": 90.0, "gamma": 120.0}, "bulk_modulus_at_fixed_shape_and_sites_GPa": 51, "unstrained_gap_eV": 1.11, "atoms": [{"element": "Cd", "neighbours_ang": "3 Se at 2.655, 1 Se at 2.661", "bader_charge_e": 0.83}, {"element": "Se", "neighbours_ang": "3 Cd at 2.655, 1 Cd at 2.661", "bader_charge_e": -0.83}]}, "run_times": ["r²SCAN relaxation of the perfect crystal, in the DFT code (4 atoms): 20 s on 8 vCPUs (AMD EPYC).", "a search of paths of slip on the learned potential PET-MAD (12 atoms): 29 s on 16 vCPUs (Intel Xeon).", "r²SCAN single points of the perfect crystal, in the DFT code (24 atoms): 79 s on 8 vCPUs (AMD EPYC 9755).", "r²SCAN relaxations and single points along a slip, in the DFT code, 3 runs (24 atoms): 240 to 2,198 s each on 16 vCPUs (AMD EPYC 9755, Intel Xeon 6975P-C, Intel Xeon Platinum 8488C).", "HSE06 single points on r²SCAN's structures, in the DFT code (24 atoms): 852 s on 16 vCPUs (AMD EPYC 9755).", "PBEsol search for the perfect crystal's volume, in the DFT code (4 atoms): 10 s on 8 vCPUs (Intel Xeon).", "PBEsol single points on r²SCAN's structures, in the DFT code (24 atoms): 138 s on 16 vCPUs (Intel Xeon 6975P-C).", "LDA search for the perfect crystal's volume, in the DFT code (4 atoms): 13 s on 8 vCPUs (Intel Xeon).", "LDA single points on r²SCAN's structures, in the DFT code (24 atoms): 141 s on 16 vCPUs (AMD EPYC 9755)."]}